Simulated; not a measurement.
{"property": "energy of slip along a plane", "host": "Ag", "host_structure": "fcc", "slip": "slip by 1/2[1 1 0] on (0 0 1)", "series": ["The slip by 1/2[1 1 0] on (0 0 1) in fcc crystals", "Slip in fcc Ag"], "definition": "It's the generalised stacking-fault energy: the excess over the perfect crystal, for each unit of area, as the crystal above a plane slips on that below. Its highest value is the unstable fault energy, and isn't a dislocation's Peierls barrier. On the straight path the atoms and the cell relax only along the normal. Its second half mirrors its first. No atom relaxes along the vector, and the plane keeps its smallest cell, so a lower route may exist.", "method": "r²SCAN in our DFT code, with plane waves and PAW, in a leaning periodic cell of 11 atoms with no vacuum, and one slip plane in its 23 Å. The learned potential PET-MAD mapped 121 shifts, up to 1.0 Å to either side of the straight path. It found no route over 4% lower, and r²SCAN's top fell by under 2% when it was shaken and freed sideways. The plane waves faded out smoothly about a cutoff of 420 eV, with Gaussian smearing of 0.2 eV, and energies are taken to zero width. It was relaxed on 16×16×2 (generalised) k-points, and its energy is on 30×30×4 (generalised). Our DFT code's search for lower electronic states ran on each final structure, and included magnetic ones. PBEsol, RPBE and LDA repeated the highest points as single points on r²SCAN's structures, at 330, 330 and 330 eV. The structures were scaled by 0.988 for PBEsol, 1.026 for RPBE and 0.975 for LDA, which brings the pure host to that functional's own volume. As one of a random few per cent, r²SCAN's single points were repeated in VASP 6.6.1, at 520 eV and from our DFT code's moments, on the coarser mesh and with our DFT code's change to the finer one added. There is no spin–orbit coupling, and no vibration or temperature. Neighbours are listed out to 3.54 Å, or to 1.22 times the nearest one's distance if that is more.", "known_errors": "The energy of slip hasn't been checked against measurements. Cells half as long again moved six curves' tops by 0.3% on average. A search on a wider grid, with about four times the points, found no lower unbroken path for any of 20 curves drawn at random.", "geometry_r2SCAN": {"vector_in_the_printed_cells_ang": [0.0, 2.903, 0.0], "its_length_ang": 2.903, "gap_between_the_atomic_planes_ang": 2.053}, "straight_path": {"highest_energy_mJ_per_m2": {"r2SCAN": 440, "PBEsol": 531, "RPBE": 359, "LDA": 569, "r2SCAN in VASP": 438}, "agreement": "The methods agree on the sign. They span 210, or 45% of their mean size.", "its_share_of_the_vector": 0.5, "steepest_slope_r2SCAN_GPa": 5.22, "curve_r2SCAN": {"share_of_the_vector": [0.1, 0.2, 0.3, 0.4, 0.5], "energy_mJ_per_m2": [80.7, 228, 347, 417, 440], "restoring_stress_GPa": [4.81, 4.83, 3.26, 1.57, 0.0], "expansion_along_the_normal_ang": [0.05, 0.17, 0.26, 0.33, 0.35], "shortest_distance_across_the_plane_ang": ["Ag–Ag 2.81", "Ag–Ag 2.80", "Ag–Ag 2.80", "Ag–Ag 2.81", "Ag–Ag 2.81"]}, "at_the_highest_point_r2SCAN": {"on_the_coarser_mesh_mJ_per_m2": 440, "nearest_inequivalent_atoms": [{"element": "Ag", "height_ang": -5.3, "neighbours_ang": "12 Ag at 2.903", "bader_charge_e": 0.0}, {"element": "Ag", "height_ang": -3.25, "neighbours_ang": "4 Ag at 2.898, 8 Ag at 2.904", "bader_charge_e": 0.0}, {"element": "Ag", "height_ang": -1.2, "neighbours_ang": "2 Ag at 2.809, 4 Ag at 2.898, 4 Ag at 2.903", "bader_charge_e": 0.0}], "cell_ang": [[2.903, 0.0, 0.0], [0.0, 2.903, 0.0], [-1.451, 0.0, 22.925]], "atoms_ang": ["Ag 1.451 1.451 0.940", "Ag 0.000 0.000 2.993", "Ag 1.451 1.451 5.046", "Ag 0.000 0.000 7.100", "Ag 1.451 1.451 9.146", "Ag 0.000 1.451 11.551", "Ag 1.451 0.000 13.597", "Ag 0.000 1.451 15.651", "Ag 1.451 0.000 17.703", "Ag 0.000 1.451 19.757", "Ag 1.451 0.000 21.811"]}}, "perfect_crystal_r2SCAN": {"space_group": "Fm-3m (225)", "unstrained_cell_to_which_the_indices_refer": {"a_ang": 4.105, "b_ang": 4.105, "c_ang": 4.105, "alpha": 90.0, "beta": 90.0, "gamma": 90.0}, "bulk_modulus_at_fixed_shape_and_sites_GPa": 103, "atoms": [{"element": "Ag", "neighbours_ang": "12 Ag at 2.903", "bader_charge_e": 0.0}]}, "run_times": ["r²SCAN relaxation of the perfect crystal, in our DFT code (1 atoms): 11 s on 8 vCPUs (AMD EPYC).", "a search of paths of slip on the learned potential PET-MAD (6 atoms): 14 s on 16 vCPUs (AMD EPYC).", "r²SCAN single points of the perfect crystal, in our DFT code (11 atoms): 228 s on 8 vCPUs (AMD EPYC).", "r²SCAN relaxations and single points along a slip, in our DFT code, 2 runs (11 atoms): 399 to 1,674 s each on 16 vCPUs (Intel Xeon 6975P-C).", "PBEsol search for the perfect crystal's volume, in our DFT code (1 atoms): 5 s on 8 vCPUs (AMD EPYC).", "PBEsol single points on r²SCAN's structures, in our DFT code (11 atoms): 118 s on 16 vCPUs (Intel Xeon 6975P-C).", "RPBE search for the perfect crystal's volume, in our DFT code (1 atoms): 6 s on 8 vCPUs (AMD EPYC).", "RPBE single points on r²SCAN's structures, in our DFT code (11 atoms): 118 s on 16 vCPUs (Intel Xeon 6975P-C).", "LDA search for the perfect crystal's volume, in our DFT code (1 atoms): 4 s on 8 vCPUs (AMD EPYC).", "LDA single points on r²SCAN's structures, in our DFT code (11 atoms): 109 s on 16 vCPUs (Intel Xeon 6975P-C)."]}